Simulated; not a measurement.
{"formula": "Ca2InF7", "space_group": "P2_1/c", "property": "Bader charges", "method": {"name": "r²SCAN, with Bader's analysis of the density", "program": "our DFT code", "known_error": "In our tests on over 100 crystals, our DFT code's and VASP's mean charges of an element differed by 0.01 e in the median, and by about 0.3 e at most, in perchlorates, where our DFT code's match a calculation with all the electrons."}, "notes": ["A Bader charge is not an oxidation state: in a salt it's usually smaller, and in an alloy it also counts how the atoms share the space.", "Our own script averages the atoms' charges, and gives any maximum of the density on a bond between two like atoms of a non-metal or metalloid to those atoms.", "The remaining notes are on the crystal's structure and ground state.", "The gap of a halide in r²SCAN is typically 25 to 35% too narrow, by our tests."], "values": {"mean_charges_e": {"Ca": 1.72, "In": 2.2, "F": -0.8}, "mean_basin_volumes_Å3": {"Ca": 11.4, "In": 10.7, "F": 12.9}}, "structure": {"cell": {"a": 5.29, "b": 11.753, "c": 7.967, "beta": 90.66}, "sites": [["Ca", "4e", 0.2295, 0.0625, 0.3252], ["Ca", "4e", 0.2292, 0.722, 0.4439], ["In", "4e", 0.2803, 0.1258, 0.7882], ["F", "4e", 0.0017, 0.2419, 0.3096], ["F", "4e", 0.0057, 0.1036, 0.5821], ["F", "4e", 0.1846, 0.5453, 0.2936], ["F", "4e", 0.2085, 0.1461, 0.0443], ["F", "4e", 0.3504, 0.5729, 0.6246], ["F", "4e", 0.5, 0.2224, 0.2952], ["F", "4e", 0.4977, 0.1028, 0.5686]], "relaxed_in": "r²SCAN", "starting_structure": "a guess, made by putting other elements into another crystal's structure, and relaxing or resizing it with learned potentials"}, "ground_state": {"method": "r²SCAN", "program": "our DFT code", "energy_above_hull_meV_per_atom": 3, "magnetic_order": "none"}, "run_times": {"this_property": ["Our DFT code, r²SCAN single point with Bader charges (40 atoms, 84 k-points): 32 s on 16 vCPUs (AMD EPYC)."]}}